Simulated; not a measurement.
{"film": "amorphous InGaZnO₄ of low density (5.24 g/cm³)", "defect": "an added O₂ molecule", "method": "Plane-wave PAW DFT in our DFT code, at the one k-point (¼, ¼, ¼) and at the film's own fixed lattice. r²SCAN found the structures, with the middle of a smooth cutoff at 330 eV in the searches and then at 540 eV. HSE06, DD-PBE0 and HISS are single points at those structures, at 510 eV. DD-PBE0 has 1/ε∞ = 0.307 of exact exchange, by the film's calculated ε∞, and HISS is a double range-separated hybrid. An even number of electrons was relaxed without spin, and then tested for a lower magnetic state in r²SCAN, but not in the hybrids. \"HSE06, relaxed\" is no single point, but has each structure converged again in HSE06. At each charge DFT relaxed starting structures about the site. Where a first round of those gave a form of the wanted sort, with an even number of electrons, a learned potential proposed more. The lowest form of that sort was taken, which needn't be the lowest in the cell. Where hops were searched, it then settled, step by step, into any lower minimum that it reaches with its charge kept, either over less than 0.2 eV or, if that minimum is no hop away, by a way no higher than its lowest hop. The film wasn't annealed about it. The two added O stay bonded: as a molecule at 0, a superoxide at −1 and a peroxide at −2. Unlike other even forms, the molecule was relaxed with spin, as a triplet, and has to keep at least 1.4 of its spin of 2 on its own atoms. Two separate added O may lie lower, and so may the charge −4, as two oxide ions. The first starts lay within about 3.5 Å of the chosen O, and were followed wherever they relaxed to. No dispersion correction was added, which would lower a molecule's energy in the film. Its turning and rattling are treated as harmonic vibrations, which is crude in a wide void. A hop moves the defect by over 1.5 Å, or changes which anions are bonded to each other. It keeps its charge all the way, and in r²SCAN has a barrier back of at least 0.15 eV. Ways on which the charge leaves for a band weren't aimed at, and don't count. A hop may only cross the void that it's in, and leaving that can take several times as much, so the lowest doesn't show how mobile it is. It starts beside its cell's widest void, so the barriers to leaving that are probably higher than those between narrower places. Only the triplet's moves to other voids were aimed at, and at most sites only to those in which the molecule has at least 1.6 of its spin. That shuts out narrow voids, and any where it shares its spin with the film's O. A way counts if it keeps 1.4 at every minimum, though it may have less at a saddle. Splitting, or bonding to the film's O as a singlet, may be easier. A hop's barrier is r²SCAN's highest saddle over the start, with no zero-point energy or correction for images. Where it has several, those within 0.1 eV of that one were tested too, and some lower ones, as where its prefactor is large. Its rate adds the waiting time over any of them that lengthens the wait by a quarter or more in some method. An untested one may still be the slowest. A rate is along that one way, and counts no time in any minimum but the start. A hop's end may fall further. A single hop may be undone, so these aren't the activation energies of diffusion. Rates are from harmonic transition-state theory with quantum modes and no thermal expansion, times Skodje and Truhlar's tunnelling factor for a parabolic barrier. A prefactor is one saddle's rate divided by exp(−barrier/kT), so it includes the zero-point energy, which the barrier leaves out. Every method's rate has r²SCAN's prefactor, in which any other mode within 15 cm⁻¹ of zero counts as 15. A hop is a site's lowest of its sort in r²SCAN, even where the defect would sooner ionise. A site has no value where none of that sort was converged, and may have none where its search suggests a lower one, so those that have one needn't be typical. Nor has it one in a method in which the hop is shallow, with a filled level at its start or a counted saddle over the conduction edge or within 0.3 eV of it. Of a site's hops that end with the same sort of bonds among anions, only the lowest counts, and none does where a lower way was left unjoined. Two sites that lead to one form and hop count once. Each quantity is over the sites that have it in all the methods shown, if there are at least four, and a method that lacks over a fifth of its sites isn't shown. Any groups are by the metals about the defect's anion at the start.", "film's_making": "The film is modelled by 8 cubic, periodic and stoichiometric cells of 168 atoms, with no surface and no hydrogen of their own. A learned potential cooled each from a melt, at 10 K/ps from 1,900 to 700 K, in a swollen box that it then released, which left it less dense, with wider voids. r²SCAN relaxed the cells to zero pressure, though a cube keeps a shear stress of about 1 GPa, and aged them: it put a vacancy (neutral, and +2) or a proton at each O, or a hydride beside each metal atom, relaxed, undid that and relaxed again, and kept any form that was over 0.04 eV lower with no O–O or metal–metal bond. A wider search can still find lower ones. A sputtered or ALD film isn't made so, and its structure may differ.", "known_errors": {"hops": "At 14 sites of seven such defects in two compositions, r²SCAN's search was repeated with about twice the starts and paths. Two, of F and Cl in an O's place, found lower starts and hadn't ended. Of the others' 14 lowest barriers, eight stayed within 0.05 eV, and six fell, by 3 to 23%, so a lower hop is often missed. Converged again in cells four times as large, in r²SCAN at the lower cutoff, 13 barriers moved by 0.06 eV (root mean square; 4% of their mean), and one of them by about 20%. Another, which moves 26 atoms, didn't converge there. At the same structures, 94 r²SCAN barriers, none of them O₂'s, differed in VASP by 0.05 eV (root mean square; 4% of their mean), and the oxide ion's by 9%. Against the RPA at the same structures, 131 barriers of F, Cl, N₂ and the oxide ion differed by 8% in r²SCAN, 4% in HSE06, 5% in DD-PBE0 and 14% in HISS (root mean squares, over their mean of 1.3 eV). These defects' prefactors weren't tested, and nor was the harmonic approximation."}, "lab_check": {"hops": "We know of no measured barrier or rate that is surely this defect's, so these values are unchecked."}, "density_g/cm³": 5.24, "sites": "8 in 8 cells, each an O that was chosen beside its cell's widest void", "sites_at_which_a_hop_was_found,_by_charge": {"0": 5}, "the barrier of the lowest hop found at charge 0 (O₂ moves to another place), in eV": {"sites": 4, "mean": {"r²SCAN": 1.74, "HSE06": 2.03, "DD-PBE0": 2.03, "HISS": 2.08, "HSE06, relaxed": 2.02}, "standard_deviation": {"r²SCAN": 0.57, "HSE06": 0.67, "DD-PBE0": 0.7, "HISS": 0.76, "HSE06, relaxed": 0.66}, "least": {"r²SCAN": 1.24, "HSE06": 1.46, "DD-PBE0": 1.43, "HISS": 1.42, "HSE06, relaxed": 1.46}, "most": {"r²SCAN": 2.54, "HSE06": 2.96, "DD-PBE0": 2.99, "HISS": 3.11, "HSE06, relaxed": 2.93}, "note": "Those that have it needn't be typical. At 4 of them, in some method and with electrons at the conduction edge, the defect may sooner change its charge."}, "log10 of the rate per second of the lowest hop found at charge 0 (O₂ moves to another place), at 100 °C": {"sites": 4, "mean": {"r²SCAN": -12.8, "HSE06": -16.7, "DD-PBE0": -16.7, "HISS": -17.4, "HSE06, relaxed": -16.5}, "standard_deviation": {"r²SCAN": 7.2, "HSE06": 8.5, "DD-PBE0": 8.8, "HISS": 9.5, "HSE06, relaxed": 8.3}}, "log10 of the rate per second of the lowest hop found at charge 0 (O₂ moves to another place), at 250 °C": {"sites": 4, "mean": {"r²SCAN": -6.1, "HSE06": -8.8, "DD-PBE0": -8.8, "HISS": -9.3, "HSE06, relaxed": -8.7}, "standard_deviation": {"r²SCAN": 5.0, "HSE06": 6.0, "DD-PBE0": 6.2, "HISS": 6.7, "HSE06, relaxed": 5.8}}, "log10 of the rate per second of the lowest hop found at charge 0 (O₂ moves to another place), at 400 °C": {"sites": 4, "mean": {"r²SCAN": -2.3, "HSE06": -4.5, "DD-PBE0": -4.5, "HISS": -4.9, "HSE06, relaxed": -4.4}, "standard_deviation": {"r²SCAN": 3.9, "HSE06": 4.6, "DD-PBE0": 4.7, "HISS": 5.1, "HSE06, relaxed": 4.5}}}